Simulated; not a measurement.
{"series": "Hf in silicides, on a non-metal's site", "what_changes": "the host", "about": "These values are gathered from the members' own records, and the series may have further members that aren't given here. A pair of members is compared in the methods that have both. The methods disagree on it if two put it in opposite orders, each by more than any stated margin, and it's otherwise too close to tell if one is within that margin. Signs are counted likewise. A percentage is null where the mean size is within the margin. Agreement between methods doesn't show that they're right.", "quantities": [{"quantity": "the solution energy from the guest's element, with the replaced atom going to its own pure element, in eV", "methods_and_checks": [{"for": ["C49 TiSi₂ (Si site)", "TiSi (Si site)", "TiSi₂ (Si site)", "Ti₅Si₃ (Si site)", "CoSi₂ (Si site)", "NiSi (Si site)", "NiSi₂ (Si site)", "Ni₂Si (Si site)", "Ni₃Si (Si site)", "ZrSi₂ (Si site)", "NbSi₂ (Si site)", "MoSi₂ (Si site)", "Mo₃Si (Si site)", "CsCl-type RuSi (Si site)", "RhSi (Si site)", "Pd₂Si (Si site)", "TaSi₂ (Si site)", "WSi₂ (Si site)", "IrSi (Si site)"], "about": "Calculated in the DFT code at 0 K, at r²SCAN's structures, which began from a learned potential's search. The other methods are single points. These solution energies haven't been checked against measurements."}, {"for": ["VSi₂ (Si site)", "CoSi (Si site)"], "about": "The other methods are single points. These solution energies haven't been checked against measurements."}], "members": [{"member": "C49 TiSi₂ (Si site)", "r²SCAN": 0.96, "PBEsol": 1.18, "RPBE": 0.97, "optB86b-vdW": 0.97}, {"member": "TiSi (Si site)", "r²SCAN": 3.89, "PBEsol": 3.83, "RPBE": 3.65, "optB86b-vdW": 3.65}, {"member": "TiSi₂ (Si site)", "r²SCAN": 1.33, "PBEsol": 1.57, "RPBE": 1.34, "optB86b-vdW": 1.29}, {"member": "Ti₅Si₃ (Si site)", "r²SCAN": 4.16, "PBEsol": 4.05, "RPBE": 3.92, "optB86b-vdW": 3.84}, {"member": "VSi₂ (Si site)"}, {"member": "CoSi (Si site)"}, {"member": "CoSi₂ (Si site)", "r²SCAN": 0.71, "PBEsol": 0.8, "RPBE": 0.56, "optB86b-vdW": 0.51}, {"member": "NiSi (Si site)", "r²SCAN": 0.74, "PBEsol": 0.96, "RPBE": 0.72, "optB86b-vdW": 0.71}, {"member": "NiSi₂ (Si site)", "r²SCAN": 0.15, "PBEsol": 0.32, "RPBE": 0.1, "optB86b-vdW": 0.05}, {"member": "Ni₂Si (Si site)", "r²SCAN": 1.03, "PBEsol": 1.18, "RPBE": 0.94, "optB86b-vdW": 0.87}, {"member": "Ni₃Si (Si site)", "r²SCAN": 0.53, "PBEsol": 0.67, "RPBE": 0.4, "optB86b-vdW": 0.31}, {"member": "ZrSi₂ (Si site)", "r²SCAN": 1.2, "PBEsol": 1.4, "RPBE": 1.26, "optB86b-vdW": 1.26}, {"member": "NbSi₂ (Si site)", "r²SCAN": 1.64, "PBEsol": 1.87, "RPBE": 1.67, "optB86b-vdW": 1.59}, {"member": "MoSi₂ (Si site)", "note": "Its own record lists a doubt.", "r²SCAN": 1.69, "PBEsol": 1.94, "RPBE": 1.7, "optB86b-vdW": 1.59}, {"member": "Mo₃Si (Si site)", "r²SCAN": 2.24, "PBEsol": 2.38, "RPBE": 2.13, "optB86b-vdW": 2.06}, {"member": "CsCl-type RuSi (Si site)", "r²SCAN": -0.27, "PBEsol": 0.13, "RPBE": 0.02, "optB86b-vdW": -0.15}, {"member": "RhSi (Si site)", "r²SCAN": 1.26, "PBEsol": 1.55, "RPBE": 1.23, "optB86b-vdW": 1.17}, {"member": "Pd₂Si (Si site)", "r²SCAN": 0.28, "PBEsol": 0.6, "RPBE": 0.27, "optB86b-vdW": 0.29}, {"member": "TaSi₂ (Si site)", "r²SCAN": 1.78, "PBEsol": 1.95, "RPBE": 1.74, "optB86b-vdW": 1.67}, {"member": "WSi₂ (Si site)", "note": "Its own record lists a doubt.", "r²SCAN": 1.98, "PBEsol": 2.17, "RPBE": 1.93, "optB86b-vdW": 1.82}, {"member": "IrSi (Si site)", "r²SCAN": 0.6, "PBEsol": 0.89, "RPBE": 0.62, "optB86b-vdW": 0.52}]}]}